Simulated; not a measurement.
{"series": "The ideal strength of D5₁₃ crystals in tension along [2 -1 -1 0]", "what_changes": "the crystal", "about": "These values are gathered from the members' own records, and the series may have further members that aren't given here. A pair of members is compared in the methods that have both. The methods disagree on it if two put it in opposite orders, each by more than any stated margin, and it's otherwise too close to tell if one is within that margin. Signs are counted likewise. A percentage is null where the mean size is within the margin. Agreement between methods doesn't show that they're right.", "quantities": [{"quantity": "the peak stress, in GPa", "methods_and_checks": ["The ideal strength is the first peak of the true stress against the engineering strain, along a path that keeps the cell's periodicity and the symmetry that the load leaves. It is an upper bound for a crystal with no defects, and real ones usually fail far below it. Each functional followed its own path in VASP 6.6.1 (a patched build). On the cases calculated so far, the main method missed its check against published measurements, most of them taken from abstracts or at second hand: the limit in tension should be at least the strength of the best whiskers, nanowires and sheets, and was 2.4 times that at the median of 31 axes. But it was over 10% below in 5, mostly fcc metals along [1 1 0], whose measurements are themselves doubtful. Over all, the order was right in 84% of the pairs whose measurements differ by over 30%."], "members": [{"member": "D5₁₃ Ni2Al3", "note": "In r²SCAN the path becomes unstable at about 15.6% strain and 25.0 GPa, which is 91% of its highest stress, by a soft phonon at q = (0, 0.5, 0). Beyond that the crystal would leave this path. It may fail there, or turn into a less symmetric form that carries more, which wasn't followed.", "r2SCAN": 27.4, "PBEsol": 25.8, "RPBE": 22.3}, {"member": "D5₁₃ Pd2Al3", "note": "In r²SCAN the path becomes unstable at about 13.7% strain and 18.8 GPa, which is 88% of its highest stress, by a soft phonon at q = (0, 0.5, 0). Beyond that the crystal would leave this path. It may fail there, or turn into a less symmetric form that carries more, which wasn't followed.", "r2SCAN": 21.3, "PBEsol": 20.8, "RPBE": 17.3}], "agreement": {"margin": 0.2, "all methods": {"on_each_member's_sign": {"agree": 2, "disagree": 0}, "on_each_pair's_order": {"agree": 1, "disagree": 0}}, "PBEsol against r2SCAN": {"on_each_member's_sign": {"agree": 2, "disagree": 0}, "on_each_pair's_order": {"agree": 1, "disagree": 0}, "mean_difference": -1.05, "mean_absolute_difference_as_percent_of_the_mean_size": 4.3, "mean_absolute_difference_in_changes_between_members_as_percent_of_their_mean_size": 18.0}, "RPBE against r2SCAN": {"on_each_member's_sign": {"agree": 2, "disagree": 0}, "on_each_pair's_order": {"agree": 1, "disagree": 0}, "mean_difference": -4.55, "mean_absolute_difference_as_percent_of_the_mean_size": 18.7, "mean_absolute_difference_in_changes_between_members_as_percent_of_their_mean_size": 18.0}}}, {"quantity": "the strain at the peak, in per cent", "methods_and_checks": ["The ideal strength is the first peak of the true stress against the engineering strain, along a path that keeps the cell's periodicity and the symmetry that the load leaves. It is an upper bound for a crystal with no defects, and real ones usually fail far below it. Each functional followed its own path in VASP 6.6.1 (a patched build). On the cases calculated so far, the main method missed its check against published measurements, most of them taken from abstracts or at second hand: the limit in tension should be at least the strength of the best whiskers, nanowires and sheets, and was 2.4 times that at the median of 31 axes. But it was over 10% below in 5, mostly fcc metals along [1 1 0], whose measurements are themselves doubtful. Over all, the order was right in 84% of the pairs whose measurements differ by over 30%."], "members": [{"member": "D5₁₃ Ni2Al3", "note": "In r²SCAN the path becomes unstable at about 15.6% strain and 25.0 GPa, which is 91% of its highest stress, by a soft phonon at q = (0, 0.5, 0). Beyond that the crystal would leave this path. It may fail there, or turn into a less symmetric form that carries more, which wasn't followed.", "r2SCAN": 22.5, "PBEsol": 22.5, "RPBE": 22.5}, {"member": "D5₁₃ Pd2Al3", "note": "In r²SCAN the path becomes unstable at about 13.7% strain and 18.8 GPa, which is 88% of its highest stress, by a soft phonon at q = (0, 0.5, 0). Beyond that the crystal would leave this path. It may fail there, or turn into a less symmetric form that carries more, which wasn't followed.", "r2SCAN": 20.0, "PBEsol": 22.5, "RPBE": 20.0}], "agreement": {"margin": 2.0, "all methods": {"on_each_member's_sign": {"agree": 2, "disagree": 0}, "on_each_pair's_order": {"agree": 0, "disagree": 0, "too_close_to_tell": 1}}, "PBEsol against r2SCAN": {"on_each_member's_sign": {"agree": 2, "disagree": 0}, "on_each_pair's_order": {"agree": 0, "disagree": 0, "too_close_to_tell": 1}, "mean_difference": 1.25, "mean_absolute_difference_as_percent_of_the_mean_size": 5.9, "mean_absolute_difference_in_changes_between_members_as_percent_of_their_mean_size": 100.0}, "RPBE against r2SCAN": {"on_each_member's_sign": {"agree": 2, "disagree": 0}, "on_each_pair's_order": {"agree": 1, "disagree": 0}, "mean_difference": 0.0, "mean_absolute_difference_as_percent_of_the_mean_size": 0.0, "mean_absolute_difference_in_changes_between_members_as_percent_of_their_mean_size": 0.0}}}]}